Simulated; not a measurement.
{"formula": "Zr5Sn3Te", "space_group": "P6_3/mcm", "property": "plasma frequency and Fermi velocity", "method": {"name": "r²SCAN", "program": "The DFT code and BoltzTraP2 26.3.1", "known_error": "In our tests on 28 metals, its plasma frequencies missed the measured ones by 13% in the median and were mostly too high, most of all in the magnets Fe and FeSn, at 1.7 and 2.6 times the measured."}, "notes": ["BoltzTraP2 interpolated the bands from 297 irreducible k-points. The sums over the Fermi surface are at 300 K, without spin–orbit coupling. The plasma frequency is Drude's, unscreened. All electrons are taken to have one mean free path λ, which isn't calculated. Correlations that make electrons heavier are left out."], "values": {"plasma_frequency_eV": 2.25, "rms_fermi_velocity_1e5_m_per_s": 3.69, "resistivity_times_mean_free_path_1e-16_ohm_m2": 38.3, "lowest_plasma_frequency_eV": 1.94, "highest_plasma_frequency_eV": 2.77, "resistivity_times_mean_free_path_along_best_axis_1e-16_ohm_m2": 26.1, "resistivity_times_mean_free_path_along_worst_axis_1e-16_ohm_m2": 49.9}, "structure": {"cell": {"a": 8.755, "c": 6.117}, "sites": [["Zr", "4d", "1/3", "2/3", 0], ["Zr", "6g", 0.2782, 0, 0.25], ["Sn", "6g", 0.6095, 0, 0.25], ["Te", "2b", 0, 0, 0]], "relaxed_in": "r²SCAN", "starting_structure": "a guess, made by putting other elements into another crystal's structure, and relaxing or resizing it with learned potentials"}, "ground_state": {"method": "r²SCAN", "program": "dft", "energy_above_hull_meV_per_atom": 47, "magnetic_order": "none"}, "notes_on_the_results": {"notes": ["The plasma frequency is 1.94 eV in the ab plane and 2.77 along c, with a root mean square of 2.25. On their own k-mesh, these sums have 0.32 states per eV and atom at the Fermi level.", "The resistivity times λ is 49.9 × 10⁻¹⁶ Ω m² in the ab plane and 26.1 along c, with a harmonic mean of 38.3."]}, "run_times": {"this_property": ["r²SCAN single point with band energies, 7 runs (18 atoms, 175 k-points): from 11 s (bands at 30 k-points) to 1.9 min (bands at 320 k-points) on 16 vCPUs (Intel Xeon), summing to 6.3 min.", "BoltzTraP2, band interpolation and Boltzmann transport, 4 runs (18 atoms, 8 bands): from 2 s (60 irreducible k-points) to 4 s (297 irreducible k-points) on 4 vCPUs (AMD EPYC), summing to 12 s.", "Together these used 1.7 vCPU-hours."]}}